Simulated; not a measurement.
{"formula": "Cs2NaVSe4", "space_group": "P2_1/m", "property": "Bader charges", "method": {"name": "r²SCAN+rVV10, with Bader's analysis of the density", "program": "our DFT code", "known_error": "In our tests on over 100 crystals, our DFT code's and VASP's mean charges of an element differed by 0.01 e in the median, and by about 0.3 e at most, in perchlorates, where our DFT code's match a calculation with all the electrons."}, "notes": ["Sites are numbered by element in the order of the structure's list, and are given only where an element's atoms differ by 0.05 e or more.", "A Bader charge is not an oxidation state: in a salt it's usually smaller, and in an alloy it also counts how the atoms share the space.", "Our own script averages the atoms' charges, and gives any maximum of the density on a bond between two like atoms of a non-metal or metalloid to those atoms.", "The remaining notes are on the crystal's structure and ground state.", "The gap in r²SCAN+rVV10 is typically 20 to 30% too narrow, by our tests."], "structure": {"cell": {"a": 7.244, "b": 7.375, "c": 10.017, "beta": 89.72}, "sites": [["Cs", "2e", 0.1039, 0.25, 0.166], ["Cs", "2e", 0.6959, 0.25, 0.5131], ["Na", "2e", 0.5906, 0.25, 0.9665], ["V", "2e", 0.2193, 0.25, 0.7392], ["Se", "2e", 0.1951, 0.25, 0.515], ["Se", "2e", 0.9313, 0.25, 0.8287], ["Se", "4f", 0.3776, -0.0023, 0.8046]], "relaxed_in": "r²SCAN+rVV10", "starting_structure": "a guess, made by putting other elements into another crystal's structure, and relaxing or resizing it with learned potentials"}, "values": {"mean_charges_e": {"Cs": 0.8, "Na": 0.85, "V": 1.46, "Se": -0.98}, "charges_of_unlike_sites_e": {"Se1": -0.9, "Se2": -0.99, "Se3": -1.01}, "mean_basin_volumes_Å3": {"Cs": 39.3, "Na": 9.8, "V": 10.8, "Se": 42.1}}, "ground_state": {"method": "r²SCAN+rVV10", "program": "our DFT code", "energy_above_hull_meV_per_atom": 0, "magnetic_order": "none"}, "run_times": {"this_property": ["Our DFT code, r²SCAN+rVV10 single point with Bader charges (16 atoms, 72 k-points): 29 s on 16 vCPUs (Intel Xeon)."]}}